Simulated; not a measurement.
{"material": "Pa-3 CuS₂(100) on R-3 In₆WO₁₂(11-20)", "family": "metals on semiconductors and insulators", "design": {"substrate": "In6WO12", "film": "CuS2", "fit": 1}, "method": "One abrupt interface between two stoichiometric slabs in vacuum, at 0 K, with the film strained to the substrate. Indices are on the axes of each space group's standard setting. Each crystal was relaxed beforehand in r²SCAN+rVV10 in VASP. The learned potential PET-MAD ranked its faces and endings, and with D3 chose the arrangement, and but for magnetic metals and some other magnets set the film's thinning and inner displacements and each slab's far face, which DFT holds as they are. r²SCAN+rVV10 in our DFT code (PAW, 480 eV, dipole correction) relaxed up to 6 Å on each side of the interface, and the same atoms of each slab alone, for up to three pairs of endings. The values are those of the pair with the highest work of separation less the cost of its two cuts, which is the potential's less what the bare slabs gain in DFT. Band edges are those of the unstrained bulk crystals in HSE06, plus any spin–orbit shift from r²SCAN in VASP, lined up by the atoms' potentials in each slab's middle, and followed to the interface along any field there.", "check_against_measurements": {"summary": "The barriers were compared with published measurements on 249 pairs, whatever face was measured and with a pair's two barriers related by its measured gap, and were 0.45 eV off for electrons and 0.53 for holes (root mean square), with the largest misses on wide gaps. Their differences between two substrates under one metal beat predicting none, though for electrons only narrowly without the gaps of over 5 eV, but those between two metals on one substrate didn't: they were 0.44 eV off against 0.38, though 70% of those measured at 0.2 eV or more had the right sign. The works were compared with those of 62 pairs, mostly from liquid drops on ceramics or glass and then raised by 28% (the median by which the solid metals' calculated surface energies exceed their liquids' measured surface tensions), and were 0.76 J/m² too high on average, most of all on nitrides, SiC and diamond, and their differences were worse than predicting none (1.04 against 0.54 J/m²). The dipole is unchecked. Where two metals' barriers were calculated to differ by 0.65 eV or more, the measured difference was typically a third of that, so a ranking of metals is the calculation's, and may not hold in real contacts. The 25 electron barriers that were calculated at 0.6 eV or less, with 1.5 eV or more for holes, were 0.5 eV too low on average. About a fifth of the library was added after this comparison: most of its magnets, ordered alloys and semimetals, every crystal of over 24 atoms, and those with Pr, Nd or a noble gas. Eleven electron barriers with those metals, seven of them Cr's, were then 0.77 eV off, or 0.43 without Cr on BN, which was 2.2 eV too low. Three more were stopped unfinished.", "properties": {"electron barrier": {"bar": "missed, with an error in a change of substrate of 0.63 eV, against a bar of 0.40 and 1.31 for predicting no change", "least_change_taken_as_resolved": "0.65 eV"}, "hole barrier": {"bar": "missed, with an error in a change of substrate of 0.80 eV, against a bar of 0.40 and 1.71 for predicting no change", "least_change_taken_as_resolved": "0.8 eV"}}, "failed": {"a barrier's change between two metals on one substrate": "an error of 0.44 eV, against a bar of 0.40 and 0.38 for predicting no change", "work of separation": "an error in a change of 1.04 J/m², against a bar of 0.45 and 0.54 for predicting no change"}}, "known_limit": "Against measurements of liquid metals on crystals with a gap, this method's works of separation did worse than predicting no change. They are those of ideal, clean faces, and can be many times the measured ones, above all on diamond, SiC and nitrides.", "warnings": ["Nothing tests how far the two crystals would react in time, or whether this interface could be grown. Other faces, endings or oxygen contents can give very different values."], "substrate": {"formula": "In6WO12", "space_group": "R-3", "lattice_lengths_A": [9.497, 9.497, 8.948], "face": "(11-20)", "cells_in_the_ending": 1, "outer_planes_before_relaxing": "InO, InO at 0.7 Å, InO₃ at 1.3 Å, O at 1.6 Å", "on_the_relaxed_bare_face": "each element's outermost atom lies at a depth of 0.0 Å for O, 0.3 Å for In and 1.8 Å for W", "hse06_gap_eV": 3.72, "r2scan_rvv10_gap_without_spin_orbit_coupling_eV": 2.7, "spin_orbit_coupling_included": true, "bare_ionisation_energy_eV": 6.91, "bare_electron_affinity_eV": 3.19}, "film": {"formula": "CuS2", "space_group": "Pa-3", "lattice_lengths_A": [5.761, 5.761, 5.761], "face": "(100)", "cells_in_the_ending": 1, "outer_planes_before_relaxing": "S₂, Cu₂ at 0.6 Å, S₂ at 1.2 Å, S₂ at 2.9 Å", "on_the_relaxed_bare_face": "each element's outermost atom lies at a depth of 0.0 Å for S and 0.7 Å for Cu", "note": "The lattice lengths are the unstrained crystal's, and the bare levels the strained film's.", "bare_work_function_eV": 5.29}, "fit": "3 cells of CuS₂(100) on 2 of In₆WO₁₂(11-20), with [011] along [1-102], in 98.1 Å² and 224 atoms; the film is strained by +3.6% and −4.8% in the plane and +1.6% along its normal", "values": {"electron_barrier_eV": 2.25, "hole_barrier_eV": 1.47, "work_of_separation_J_per_m2": 0.57, "shortest_distance_across_A": 2.09, "interface_dipole_eV": -0.14}, "standard_errors": {}, "definitions": {"electron_barrier_eV": "The substrate's conduction edge less the Fermi level.", "hole_barrier_eV": "The Fermi level less the substrate's valence edge.", "work_of_separation_J_per_m2": "The energy to part the interface into two relaxed slabs, with the film still strained.", "shortest_distance_across_A": "The shortest distance between an atom of the substrate and one of the film.", "interface_dipole_eV": "How far joining raises the film's levels against the substrate's, from where a common vacuum level puts them."}, "search": ["the learned potential PET-MAD, with D3's dispersion, relaxed 32 placings, and has a work of separation of 0.58 J/m² for this one", "In₆WO₁₂ ends, before relaxing and in one cell of its face, in InO, InO at 0.7 Å, InO₃ at 1.3 Å, O at 1.6 Å", "CuS₂ ends, before relaxing and in one cell of its face, in S₂, Cu₂ at 0.6 Å, S₂ at 1.2 Å, S₂ at 2.9 Å"], "other_endings": [], "bonding": "shortest distance across 2.09 Å (Cu–O, the film's atom first); contacts within 1.17 times their covalent radii and 0.7 Å of both atoms' shortest: Cu–O 1.0 per nm² at 2.09 Å, S–In 3.1 per nm² at 2.70–2.86 Å", "structure": {"cell_A": [[-1.965, 7.861, 0.0], [-12.483, 0.0, 0.0], [0.0, 0.0, 43.2]], "symbols": "In O O In O O In O O W O O In O O In O O In In O O In O O In O O W O O In O O In O O In In O O In O O In O O W O O In O O In O O In In O O In O O In O O W O O In O O In O O In In O O In O O In O O W O O In O O In O O In In O O In O O In O O W O O In O O In O O In In O O In O O In O O W O O In O O In O O In In O O In O O In O O W O O In O O In O O In S S Cu Cu S S S S Cu Cu S S S S Cu Cu S S S S Cu Cu S S S S Cu Cu S S S S Cu Cu S S S S Cu Cu S S S S Cu Cu S S S S Cu Cu S S S S Cu Cu S S S S Cu Cu S S S S Cu Cu S S", "substrate_atoms": 152, "positions_from_the_learned_potential_A": [[-2.41, 1.02, 6.89], [-5.17, 6.94, 6.61], [-1.45, 2.82, 7.03], [-7.07, 7.38, 7.46], [-4.33, 1.54, 7.36], [-1.73, 5.46, 7.45], [-3.83, 5.69, 7.77], [-2.87, 7.83, 7.76], [-5.55, 4.39, 7.88], [-13.42, 3.9, 8.43], [-2.93, 3.83, 9.06], [-5.12, 0.06, 9.53], [-4.32, 2.17, 9.38], [-6.6, 2.43, 9.49], [-4.12, 6.32, 9.72], [-0.92, 0.31, 9.99], [-7.04, 4.95, 10.13], [-2.8, 0.97, 10.5], [-5.95, 6.83, 10.82], [-3.16, 4.92, 11.01], [-4.41, 3.04, 11.3], [-2.33, 6.85, 11.7], [-6.28, 3.64, 11.96], [-5.09, 5.54, 12.17], [-0.64, 1.55, 12.36], [-2.92, 1.81, 12.44], [-2.07, 3.9, 12.45], [-4.45, 0.23, 12.64], [-0.0, 0.0, 13.3], [-3.76, 7.63, 13.96], [-6.14, 3.96, 14.15], [-5.29, 6.05, 14.17], [-7.57, 6.31, 14.24], [-3.12, 2.32, 14.44], [-1.93, 4.22, 14.65], [-5.88, 1.01, 14.9], [-3.8, 4.84, 15.29], [-4.97, 2.93, 15.51], [-2.26, 1.0, 15.84], [-5.39, 6.95, 16.07], [-1.35, 2.92, 16.45], [-7.26, 7.57, 16.7], [-4.11, 1.61, 16.92], [-1.62, 5.48, 17.11], [-3.9, 5.74, 17.19], [-3.05, 7.83, 17.2], [-5.43, 4.16, 17.39], [-0.98, 3.93, 18.05], [-2.78, 3.7, 18.71], [-5.15, 0.03, 18.9], [-4.31, 2.12, 18.92], [-6.59, 2.38, 18.99], [-4.1, 6.25, 19.18], [-0.94, 0.29, 19.4], [-6.82, 4.95, 19.6], [-2.81, 0.9, 20.08], [-6.01, 6.89, 20.33], [-3.21, 4.97, 20.56], [-4.39, 2.97, 20.83], [-2.16, 6.86, 21.19], [-6.27, 3.61, 21.31], [-5.05, 5.49, 21.61], [-0.68, 1.53, 21.95], [-2.94, 1.79, 22.02], [-2.1, 3.91, 21.93], [-4.29, 0.11, 22.32], [-6.33, 0.0, 22.92], [-3.6, 7.36, 23.49], [-6.24, 3.97, 23.47], [-5.38, 6.15, 23.54], [-7.5, 6.29, 23.81], [-3.04, 2.48, 24.05], [-2.11, 4.4, 24.05], [-5.85, 1.08, 24.32], [-4.15, 4.98, 24.95], [-4.94, 2.92, 24.64], [-8.65, 1.02, 6.89], [-11.42, 6.94, 6.61], [-7.69, 2.82, 7.03], [-13.31, 7.38, 7.46], [-10.57, 1.54, 7.36], [-7.97, 5.46, 7.45], [-10.07, 5.69, 7.77], [-9.11, 7.83, 7.76], [-11.79, 4.39, 7.88], [-7.18, 3.9, 8.43], [-9.18, 3.83, 9.06], [-11.37, 0.06, 9.53], [-10.56, 2.17, 9.38], [-12.84, 2.43, 9.49], [-10.36, 6.32, 9.72], [-7.16, 0.31, 9.99], [-13.28, 4.95, 10.13], [-9.04, 0.97, 10.5], [-12.19, 6.83, 10.82], [-9.4, 4.92, 11.01], [-10.65, 3.04, 11.3], [-8.57, 6.85, 11.7], [-12.52, 3.64, 11.96], [-11.33, 5.54, 12.17], [-6.88, 1.55, 12.36], [-9.16, 1.81, 12.44], [-8.31, 3.9, 12.45], [-10.69, 0.23, 12.64], [-6.24, 0.0, 13.3], [-10.0, 7.63, 13.96], [-12.38, 3.96, 14.15], [-11.53, 6.05, 14.17], [-13.81, 6.31, 14.24], [-9.36, 2.32, 14.44], [-8.17, 4.22, 14.65], [-12.12, 1.01, 14.9], [-10.04, 4.84, 15.29], [-11.21, 2.93, 15.51], [-8.5, 1.0, 15.84], [-11.64, 6.95, 16.07], [-7.59, 2.92, 16.45], [-13.51, 7.57, 16.7], [-10.35, 1.61, 16.92], [-7.86, 5.48, 17.11], [-10.14, 5.74, 17.19], [-9.3, 7.83, 17.2], [-11.67, 4.16, 17.39], [-7.22, 3.93, 18.05], [-9.02, 3.7, 18.71], [-11.39, 0.03, 18.9], [-10.55, 2.12, 18.92], [-12.83, 2.38, 18.99], [-10.34, 6.25, 19.18], [-7.18, 0.29, 19.4], [-13.1, 4.92, 19.65], [-9.07, 0.88, 20.02], [-12.29, 6.85, 20.34], [-9.52, 4.96, 20.55], [-10.69, 2.98, 20.84], [-8.41, 6.83, 21.2], [-12.56, 3.62, 21.45], [-11.34, 5.47, 21.67], [-6.86, 1.47, 21.82], [-9.16, 1.76, 21.9], [-8.31, 3.84, 21.74], [-10.61, 0.16, 22.21], [-12.49, 0.03, 22.91], [-9.94, 7.38, 23.47], [-12.49, 3.9, 23.71], [-11.56, 5.98, 23.68], [-13.66, 6.29, 23.88], [-9.09, 2.34, 23.88], [-8.28, 4.32, 23.81], [-11.97, 1.04, 24.36], [-10.1, 4.76, 24.73], [-10.97, 2.82, 24.6], [-13.72, 7.59, 36.59], [-4.0, 5.69, 36.59], [-11.03, 5.36, 35.78], [-2.52, 4.12, 35.79], [-13.26, 5.92, 35.51], [-10.46, 7.8, 35.51], [-10.96, 1.15, 33.59], [-3.23, 7.14, 33.59], [-12.57, 2.73, 33.08], [-13.52, 6.64, 33.08], [-1.69, 4.27, 32.46], [-11.35, 6.14, 32.46], [-13.78, 7.43, 30.76], [-4.11, 5.58, 30.69], [-11.11, 5.35, 30.1], [-2.5, 4.03, 30.13], [-13.32, 5.82, 29.63], [-10.5, 7.73, 29.6], [-10.93, 1.26, 27.85], [-3.19, 7.21, 27.69], [-12.68, 2.63, 27.4], [-13.46, 6.78, 27.48], [-1.52, 4.31, 26.73], [-11.38, 6.38, 26.71], [-4.09, 2.35, 36.59], [-6.85, 0.45, 36.59], [-1.39, 0.12, 35.78], [-7.33, 6.74, 35.79], [-3.63, 0.68, 35.51], [-0.83, 2.56, 35.51], [-3.29, 3.77, 33.59], [-6.08, 1.9, 33.59], [-4.9, 5.35, 33.08], [-3.89, 1.4, 33.08], [-6.5, 6.89, 32.46], [-1.72, 0.9, 32.46], [-4.13, 2.2, 30.74], [-6.93, 0.34, 30.73], [-1.48, 0.08, 30.12], [-7.3, 6.64, 30.07], [-3.67, 0.58, 29.6], [-0.9, 2.44, 29.63], [-3.24, 3.78, 27.71], [-6.07, 1.91, 27.77], [-4.7, 5.41, 26.93], [-3.8, 1.39, 27.39], [-6.35, 7.03, 26.59], [-1.7, 0.96, 26.56], [-8.91, 4.97, 36.59], [-11.67, 3.07, 36.59], [-6.21, 2.74, 35.78], [-10.18, 1.5, 35.79], [-8.44, 3.3, 35.51], [-5.65, 5.18, 35.51], [-8.11, 6.39, 33.59], [-10.9, 4.52, 33.59], [-7.76, 0.11, 33.08], [-8.7, 4.02, 33.08], [-9.35, 1.65, 32.46], [-6.54, 3.52, 32.46], [-8.93, 4.85, 30.72], [-11.77, 2.97, 30.75], [-6.29, 2.73, 30.11], [-10.15, 1.44, 30.14], [-8.48, 3.24, 29.59], [-5.67, 5.09, 29.51], [-8.01, 6.47, 27.61], [-10.87, 4.69, 27.74], [-7.77, 0.17, 27.35], [-8.69, 4.07, 27.36], [-9.34, 1.78, 26.68], [-6.52, 3.59, 26.69]], "relaxed_positions_A": [[-2.41, 1.02, 6.89], [-5.17, 6.94, 6.61], [-1.45, 2.82, 7.03], [-7.07, 7.38, 7.46], [-4.33, 1.54, 7.36], [-1.73, 5.46, 7.45], [-3.83, 5.69, 7.77], [-2.87, 7.83, 7.76], [-5.55, 4.39, 7.88], [-13.42, 3.9, 8.43], [-2.93, 3.83, 9.06], [-5.12, 0.06, 9.53], [-4.32, 2.17, 9.38], [-6.6, 2.43, 9.49], [-4.12, 6.32, 9.72], [-0.92, 0.31, 9.99], [-7.04, 4.95, 10.13], [-2.8, 0.97, 10.5], [-5.95, 6.83, 10.82], [-3.16, 4.92, 11.01], [-4.41, 3.04, 11.3], [-2.33, 6.85, 11.7], [-6.28, 3.64, 11.96], [-5.09, 5.54, 12.17], [-0.64, 1.55, 12.36], [-2.92, 1.81, 12.44], [-2.07, 3.9, 12.45], [-4.45, 0.23, 12.64], [0.0, 0.0, 13.3], [-3.76, 7.63, 13.96], [-6.14, 3.96, 14.15], [-5.29, 6.05, 14.17], [-7.57, 6.31, 14.24], [-3.12, 2.32, 14.44], [-1.93, 4.22, 14.65], [-5.88, 1.01, 14.9], [-3.8, 4.84, 15.29], [-4.97, 2.93, 15.51], [-2.26, 1.0, 15.84], [-5.39, 6.95, 16.07], [-1.35, 2.92, 16.45], [-7.26, 7.57, 16.7], [-4.11, 1.61, 16.92], [-1.62, 5.48, 17.11], [-3.9, 5.74, 17.19], [-3.05, 7.83, 17.2], [-5.43, 4.16, 17.39], [-0.98, 3.93, 18.05], [-2.78, 3.7, 18.71], [-5.15, 0.03, 18.9], [-4.31, 2.12, 18.92], [-6.59, 2.38, 18.99], [-4.1, 6.25, 19.18], [-0.94, 0.29, 19.4], [-6.82, 4.95, 19.6], [-2.81, 0.9, 20.08], [-6.0, 6.88, 20.32], [-3.21, 4.97, 20.55], [-4.39, 2.96, 20.84], [-2.16, 6.85, 21.2], [-6.28, 3.6, 21.3], [-5.04, 5.48, 21.6], [-0.68, 1.52, 21.94], [-2.94, 1.78, 22.02], [-2.1, 3.9, 21.92], [-4.29, 0.1, 22.32], [-6.33, -0.01, 22.91], [-3.61, 7.35, 23.49], [-6.25, 3.95, 23.45], [-5.38, 6.15, 23.53], [-7.5, 6.27, 23.81], [-3.03, 2.47, 24.05], [-2.11, 4.4, 24.03], [-5.86, 1.08, 24.32], [-4.15, 4.97, 24.93], [-4.95, 2.92, 24.62], [-8.65, 1.02, 6.89], [-11.42, 6.94, 6.61], [-7.69, 2.82, 7.03], [-13.31, 7.38, 7.46], [-10.57, 1.54, 7.36], [-7.97, 5.46, 7.45], [-10.07, 5.69, 7.77], [-9.11, 7.83, 7.76], [-11.79, 4.39, 7.88], [-7.18, 3.9, 8.43], [-9.18, 3.83, 9.06], [-11.37, 0.06, 9.53], [-10.56, 2.17, 9.38], [-12.84, 2.43, 9.49], [-10.36, 6.32, 9.72], [-7.16, 0.31, 9.99], [-13.28, 4.95, 10.13], [-9.04, 0.97, 10.5], [-12.19, 6.83, 10.82], [-9.4, 4.92, 11.01], [-10.65, 3.04, 11.3], [-8.57, 6.85, 11.7], [-12.52, 3.64, 11.96], [-11.33, 5.54, 12.17], [-6.88, 1.55, 12.36], [-9.16, 1.81, 12.44], [-8.31, 3.9, 12.45], [-10.69, 0.23, 12.64], [-6.24, 0.0, 13.3], [-10.0, 7.63, 13.96], [-12.38, 3.96, 14.15], [-11.53, 6.05, 14.17], [-13.81, 6.31, 14.24], [-9.36, 2.32, 14.44], [-8.17, 4.22, 14.65], [-12.12, 1.01, 14.9], [-10.04, 4.84, 15.29], [-11.21, 2.93, 15.51], [-8.5, 1.0, 15.84], [-11.64, 6.95, 16.07], [-7.59, 2.92, 16.45], [-13.51, 7.57, 16.7], [-10.35, 1.61, 16.92], [-7.86, 5.48, 17.11], [-10.14, 5.74, 17.19], [-9.3, 7.83, 17.2], [-11.67, 4.16, 17.39], [-7.22, 3.93, 18.05], [-9.02, 3.7, 18.71], [-11.39, 0.03, 18.9], [-10.55, 2.12, 18.92], [-12.83, 2.38, 18.99], [-10.34, 6.25, 19.18], [-7.18, 0.29, 19.4], [-13.1, 4.92, 19.66], [-9.07, 0.88, 20.02], [-12.28, 6.85, 20.33], [-9.51, 4.95, 20.54], [-10.69, 2.97, 20.84], [-8.41, 6.82, 21.21], [-12.56, 3.61, 21.43], [-11.33, 5.47, 21.67], [-6.86, 1.45, 21.81], [-9.15, 1.75, 21.9], [-8.31, 3.83, 21.74], [-10.6, 0.14, 22.23], [-12.5, 0.02, 22.91], [-9.93, 7.37, 23.48], [-12.5, 3.9, 23.69], [-11.57, 5.98, 23.67], [-13.67, 6.29, 23.89], [-9.09, 2.33, 23.88], [-8.28, 4.31, 23.81], [-11.99, 1.05, 24.36], [-10.1, 4.75, 24.73], [-10.98, 2.81, 24.57], [-13.72, 7.58, 36.58], [-4.0, 5.69, 36.58], [-11.03, 5.36, 35.78], [-2.52, 4.12, 35.78], [-13.26, 5.92, 35.5], [-10.46, 7.8, 35.5], [-10.96, 1.15, 33.58], [-3.23, 7.14, 33.58], [-12.57, 2.73, 33.07], [-13.52, 6.64, 33.07], [-1.69, 4.27, 32.45], [-11.35, 6.14, 32.45], [-13.79, 7.42, 30.77], [-4.12, 5.56, 30.69], [-11.1, 5.38, 30.12], [-2.49, 4.04, 30.11], [-13.31, 5.82, 29.62], [-10.49, 7.74, 29.59], [-10.92, 1.26, 27.85], [-3.19, 7.22, 27.67], [-12.64, 2.67, 27.4], [-13.47, 6.76, 27.43], [-1.51, 4.32, 26.71], [-11.36, 6.41, 26.72], [-4.09, 2.34, 36.58], [-6.85, 0.45, 36.58], [-1.39, 0.12, 35.78], [-7.33, 6.74, 35.78], [-3.63, 0.68, 35.5], [-0.83, 2.56, 35.5], [-3.29, 3.77, 33.58], [-6.09, 1.9, 33.58], [-4.91, 5.35, 33.07], [-3.89, 1.4, 33.07], [-6.5, 6.89, 32.45], [-1.72, 0.9, 32.45], [-4.14, 2.19, 30.74], [-6.92, 0.34, 30.73], [-1.49, 0.08, 30.13], [-7.28, 6.65, 30.09], [-3.68, 0.58, 29.6], [-0.91, 2.44, 29.64], [-3.22, 3.81, 27.72], [-6.08, 1.91, 27.73], [-4.68, 5.44, 26.89], [-3.8, 1.41, 27.36], [-6.32, 7.06, 26.57], [-1.69, 0.99, 26.56], [-8.91, 4.96, 36.58], [-11.67, 3.07, 36.58], [-6.21, 2.74, 35.78], [-10.19, 1.5, 35.78], [-8.44, 3.3, 35.5], [-5.65, 5.18, 35.5], [-8.11, 6.39, 33.58], [-10.9, 4.52, 33.58], [-7.76, 0.11, 33.07], [-8.7, 4.02, 33.07], [-9.35, 1.65, 32.45], [-6.54, 3.52, 32.45], [-8.93, 4.85, 30.73], [-11.77, 2.94, 30.75], [-6.29, 2.73, 30.11], [-10.13, 1.45, 30.15], [-8.47, 3.25, 29.58], [-5.68, 5.09, 29.51], [-8.01, 6.51, 27.56], [-10.85, 4.72, 27.75], [-7.75, 0.2, 27.28], [-8.69, 4.11, 27.32], [-9.35, 1.79, 26.68], [-6.53, 3.62, 26.69]], "largest_force_eV_per_A": 0.078}, "run_times": ["structure search with the learned potential PET-MAD and D3 (224 atoms): 821 s on 16 vCPUs (AMD EPYC).", "r²SCAN+rVV10 potentials and edges of a bulk crystal in our DFT code (19 atoms): 9 s on 16 vCPUs (Intel Xeon).", "HSE06 band edges of a bulk crystal in our DFT code (19 atoms): 12 s on 60 vCPUs (AMD EPYC).", "r²SCAN+rVV10 relaxation of a slab in our DFT code, 3 runs (72 to 224 atoms): 56 to 779 s each on 16 vCPUs (AMD EPYC).", "r²SCAN+rVV10 single point of a slab in our DFT code (224 atoms): 843 s on 60 vCPUs (Intel Xeon).", "r²SCAN+rVV10 single point of a slab in our DFT code, 2 runs (72 to 152 atoms): 148 to 170 s each on 16 vCPUs (AMD EPYC)."]}